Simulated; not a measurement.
{"material": "Pnma TiB(001) on Fd-3m CoCr₂O₄(100)", "family": "metals on semiconductors and insulators", "design": {"substrate": "CoCr2O4", "film": "TiB", "fit": 1}, "method": "One abrupt interface between two stoichiometric slabs in vacuum, at 0 K, with the film strained to the substrate. Indices are on the axes of each space group's standard setting. Each crystal was relaxed beforehand in r²SCAN+rVV10 in VASP. The learned potential PET-MAD ranked its faces and endings, and with D3 chose the arrangement, and but for magnetic metals and some other magnets set the film's thinning and inner displacements and each slab's far face, which DFT holds as they are. r²SCAN+rVV10 in our DFT code (PAW, 480 eV, dipole correction) relaxed up to 6 Å on each side of the interface, and the same atoms of each slab alone, for up to three pairs of endings. The values are those of the pair with the highest work of separation less the cost of its two cuts, which is the potential's less what the bare slabs gain in DFT. Band edges are those of the unstrained bulk crystals in HSE06, plus any spin–orbit shift from r²SCAN in VASP, lined up by the atoms' potentials in each slab's middle, and followed to the interface along any field there.", "check_against_measurements": {"summary": "The barriers were compared with published measurements on 249 pairs, whatever face was measured and with a pair's two barriers related by its measured gap, and were 0.45 eV off for electrons and 0.53 for holes (root mean square), with the largest misses on wide gaps. Their differences between two substrates under one metal beat predicting none, though for electrons only narrowly without the gaps of over 5 eV, but those between two metals on one substrate didn't: they were 0.44 eV off against 0.38, though 70% of those measured at 0.2 eV or more had the right sign. The works were compared with those of 62 pairs, mostly from liquid drops on ceramics or glass and then raised by 28% (the median by which the solid metals' calculated surface energies exceed their liquids' measured surface tensions), and were 0.76 J/m² too high on average, most of all on nitrides, SiC and diamond, and their differences were worse than predicting none (1.04 against 0.54 J/m²). The dipole is unchecked. Where two metals' barriers were calculated to differ by 0.65 eV or more, the measured difference was typically a third of that, so a ranking of metals is the calculation's, and may not hold in real contacts. The 25 electron barriers that were calculated at 0.6 eV or less, with 1.5 eV or more for holes, were 0.5 eV too low on average. About a fifth of the library was added after this comparison: most of its magnets, ordered alloys and semimetals, every crystal of over 24 atoms, and those with Pr, Nd or a noble gas. Eleven electron barriers with those metals, seven of them Cr's, were then 0.77 eV off, or 0.43 without Cr on BN, which was 2.2 eV too low. Three more were stopped unfinished.", "properties": {"electron barrier": {"bar": "missed, with an error in a change of substrate of 0.63 eV, against a bar of 0.40 and 1.31 for predicting no change", "least_change_taken_as_resolved": "0.65 eV"}, "hole barrier": {"bar": "missed, with an error in a change of substrate of 0.80 eV, against a bar of 0.40 and 1.71 for predicting no change", "least_change_taken_as_resolved": "0.8 eV"}}, "failed": {"a barrier's change between two metals on one substrate": "an error of 0.44 eV, against a bar of 0.40 and 0.38 for predicting no change", "work of separation": "an error in a change of 1.04 J/m², against a bar of 0.45 and 0.54 for predicting no change"}}, "known_limit": "Against measurements of liquid metals on crystals with a gap, this method's works of separation did worse than predicting no change. They are those of ideal, clean faces, and can be many times the measured ones, above all on diamond, SiC and nitrides. Our DFT code often warns that a k-mesh, which is shifted off Γ, lacks the crystal's symmetry. For 107 bulk crystals with that warning, the HSE06 gaps were within 0.1 eV of VASP's. Its effect on the slabs is untested.", "warnings": ["HSE06 can miss a magnet's gap by over 1 eV. It makes those of iron(III)'s and chromium(III)'s oxides too wide, and those of manganese(II)'s compounds too narrow.", "Nothing tests how far the two crystals would react in time, or whether this interface could be grown. Other faces, endings or oxygen contents can give very different values."], "caution": "Some of these results are doubtful; see the notes after them.", "substrate": {"formula": "CoCr2O4", "space_group": "Fd-3m", "lattice_lengths_A": [8.302, 8.302, 8.302], "face": "(100)", "cells_in_the_ending": 1, "outer_planes_before_relaxing": "CrO₂, Co at 1.1 Å, Cr₂O₄ at 2.2 Å (the cut goes through a plane of Cr₂O₄, and leaves it partly filled, with CrO₂)", "on_the_relaxed_bare_face": "each element's outermost atom lies at a depth of 0.0 Å for O, 0.7 Å for Cr and 1.0 Å for Co", "hse06_gap_eV": 3.85, "r2scan_rvv10_gap_without_spin_orbit_coupling_eV": 1.65, "spin_orbit_coupling_included": false, "bare_ionisation_energy_eV": 7.75, "bare_electron_affinity_eV": 3.89}, "film": {"formula": "TiB", "space_group": "Pnma", "lattice_lengths_A": [6.101, 3.047, 4.554], "face": "(001)", "cells_in_the_ending": 1, "outer_planes_before_relaxing": "TiB, TiB at 1.1 Å, TiB at 2.3 Å", "on_the_relaxed_bare_face": "each element's outermost atom lies at a depth of 0.0 Å for Ti and 0.4 Å for B", "note": "The lattice lengths are the unstrained crystal's, and the bare levels the strained film's.", "bare_work_function_eV": 3.57}, "fit": "2 cells of TiB(001) on 1 of CoCr₂O₄(100), with [100] along [011], in 34.5 Å² and 111 atoms; the film is strained by −3.7% and −3.8% in the plane and +1.8% along its normal", "values": {"electron_barrier_eV": 1.27, "hole_barrier_eV": 2.59, "work_of_separation_J_per_m2": 5.42, "shortest_distance_across_A": 2.0, "interface_dipole_eV": -1.59}, "standard_errors": {"work_of_separation_J_per_m2": 0.22, "electron_barrier_eV": 0.26, "hole_barrier_eV": 0.26, "interface_dipole_eV": 0.04, "shortest_distance_across_A": 0.28}, "definitions": {"electron_barrier_eV": "The substrate's conduction edge less the Fermi level.", "hole_barrier_eV": "The Fermi level less the substrate's valence edge.", "work_of_separation_J_per_m2": "The energy to part the interface into two relaxed slabs, with the film still strained.", "shortest_distance_across_A": "The shortest distance between an atom of the substrate and one of the film.", "interface_dipole_eV": "How far joining raises the film's levels against the substrate's, from where a common vacuum level puts them.", "standard_errors": "Rough allowances for tied endings, a field in a slab, charge in r²SCAN's bands or a semimetal's gap on the k-mesh. They aren't statistical, and leave out the method's own error."}, "search": ["the learned potential PET-MAD, with D3's dispersion, relaxed 126 placings of 6 pairs of endings, and has a work of separation of 4.98 J/m² for this one", "CoCr₂O₄ ends, before relaxing and in one cell of its face, in CrO₂, Co at 1.1 Å, Cr₂O₄ at 2.2 Å (the cut goes through a plane of Cr₂O₄, and leaves it partly filled, with CrO₂)", "TiB ends, before relaxing and in one cell of its face, in TiB, TiB at 1.1 Å, TiB at 2.3 Å", "the potential has no spin, and was given Zn in place of Co and Ga in place of Cr"], "other_endings": ["in the same DFT with CoCr₂O₄ ending in another arrangement of the same planes, which ranks 0.41 J/m² behind: electron barrier 1.78 eV, hole barrier 2.07 eV, dipole −1.50 eV and work of separation 4.98 J/m², with a bare ionisation energy of 7.15 eV for CoCr₂O₄ and B–O nearest across (its joined cell's furthest atom, of Co, moved 0.66 Å; less sure, for the start of a reaction or of mixing)", "in the same DFT with CoCr₂O₄ ending in another arrangement of the same planes and TiB ending in TiB, TiB at 1.3 Å, TiB at 2.3 Å, which ranks 1.76 J/m² behind: electron barrier 1.85 eV, hole barrier 2.00 eV, dipole −1.62 eV and work of separation 3.54 J/m², with a bare ionisation energy of 7.15 eV for CoCr₂O₄, a bare work function of 3.53 eV for TiB and B–O nearest across (its joined cell's furthest atom, of Cr, moved 1.00 Å; less sure, for the start of a reaction or of mixing)", "another pair of endings ties with the first, in this ranking or in the potential's alone, so its values could have come first"], "bonding": "shortest distance across 2.00 Å (Ti–O, the film's atom first); contacts within 1.17 times their covalent radii and 0.7 Å of both atoms' shortest: Ti–O 23.2 per nm² at 2.00–2.64 Å, B–Cr 8.7 per nm² at 2.16–2.24 Å, Ti–Co 2.9 per nm² at 2.46 Å, Ti–Cr 5.8 per nm² at 2.63 Å", "magnetism": ["bulk CoCr₂O₄ is ferrimagnetic, with 2.6 µB on Co (opposed) and 2.8 µB on Cr and 3.0 µB for each formula unit, which came lowest from 7 collinear starts in VASP's r²SCAN before it was relaxed, by 5 meV for each magnetic atom; longer and non-collinear orders weren't tried, and the real crystal's may differ", "in our DFT code's spheres, which differ from VASP's, its magnetic atoms nearest the interface have 2.0 µB on Co and 1.9 µB on Cr, against 2.3 µB on Co and 1.9 µB on Cr at the bare face; inside the slab they have 2.4 µB on Cr and 2.4 µB on Co", "with spins started as in the bulk, the joined cell has 26.2 µB, and its parts 27.0"], "moments_of_the_structures_atoms_bohr_magnetons": [-0.17, -0.23, 2.02, -2.33, -0.02, -0.05, 2.39, 2.38, -0.01, -0.01, -2.36, -0.05, -0.05, 2.41, 2.41, -0.03, -0.03, -2.37, -0.03, -0.03, 2.42, 2.42, -0.04, -0.04, -2.38, -0.03, -0.03, 2.41, 2.41, -0.03, -0.03, -2.38, -0.03, -0.03, 2.41, 2.41, -0.03, -0.03, -2.38, -0.03, -0.03, 2.41, 2.41, -0.04, -0.03, -2.38, -0.03, -0.03, 2.36, 2.4, -0.04, -0.04, -2.35, -0.02, -0.01, 2.35, 2.35, -0.02, -0.02, -1.96, 1.91, -0.02, -0.02, 0.01, 0.01, 0.0, -0.08, -0.03, 0.01, 0.0, -0.02, -0.0, 0.0, -0.0, -0.0, 0.0, -0.0, -0.0, 0.03, 0.01, -0.0, 0.0, -0.05, -0.06, -0.01, -0.03, -0.09, 0.0, 0.01, 0.0, -0.08, -0.03, 0.01, 0.0, -0.03, -0.0, 0.0, 0.0, -0.0, 0.0, 0.0, -0.0, -0.01, 0.01, -0.0, 0.01, -0.05, -0.06, 0.01, -0.03, -0.21], "structure": {"cell_A": [[5.871, 0.0, 0.0], [0.0, 5.871, 0.0], [0.0, 0.0, 46.08]], "symbols": "O O Cr Co O O Cr Cr O O Co O O Cr Cr O O Co O O Cr Cr O O Co O O Cr Cr O O Co O O Cr Cr O O Co O O Cr Cr O O Co O O Cr Cr O O Co O O Cr Cr O O Co Cr O O Ti B B Ti Ti B B Ti Ti B B Ti Ti B B Ti Ti B B Ti Ti B B Ti Ti B B Ti Ti B B Ti Ti B B Ti Ti B B Ti Ti B B Ti Ti B B Ti", "substrate_atoms": 63, "positions_from_the_learned_potential_A": [[1.27, 0.94, 6.98], [4.36, 5.6, 6.95], [2.89, 0.49, 7.32], [5.85, 0.05, 8.01], [2.87, 4.18, 9.12], [2.99, 1.59, 9.07], [1.48, 2.88, 9.26], [4.35, 2.99, 9.32], [5.82, 1.66, 9.32], [0.01, 4.24, 9.24], [2.94, 5.8, 10.25], [4.53, 2.96, 11.25], [1.33, 2.92, 11.23], [0.02, 4.41, 11.28], [5.85, 1.47, 11.3], [1.33, 0.0, 11.38], [4.54, 5.87, 11.39], [2.92, 2.94, 12.36], [-0.0, 1.34, 13.29], [-0.0, 4.53, 13.29], [4.4, -0.0, 13.38], [1.47, -0.0, 13.38], [2.94, 4.53, 13.47], [2.94, 1.34, 13.47], [-0.0, 2.94, 14.42], [1.6, -0.0, 15.36], [4.27, -0.0, 15.36], [2.94, 1.47, 15.45], [2.94, 4.4, 15.45], [4.27, 2.94, 15.54], [1.6, 2.94, 15.54], [0.0, 0.0, 16.49], [2.94, 4.27, 17.44], [2.94, 1.6, 17.44], [1.47, 2.94, 17.53], [4.4, 2.94, 17.53], [0.0, 1.6, 17.62], [0.0, 4.27, 17.62], [2.94, -0.0, 18.57], [4.53, 2.94, 19.51], [1.34, 2.94, 19.51], [-0.0, 4.4, 19.6], [-0.0, 1.47, 19.6], [1.34, -0.0, 19.7], [4.53, 5.87, 19.7], [2.94, 2.93, 20.63], [0.0, 1.31, 21.62], [0.0, 4.56, 21.62], [4.36, 0.0, 21.63], [1.49, 0.0, 21.64], [2.91, 4.52, 21.82], [2.91, 1.35, 21.82], [0.15, 2.93, 22.65], [1.63, 5.87, 23.73], [4.17, 0.0, 23.61], [2.92, 1.48, 23.84], [2.92, 4.39, 23.84], [4.35, 2.94, 23.76], [1.68, 2.94, 23.94], [5.75, 5.87, 24.47], [4.65, 2.94, 25.58], [0.27, 1.5, 25.74], [0.27, 4.37, 25.74], [4.62, 2.93, 39.13], [0.32, 4.4, 38.84], [0.76, 2.93, 38.13], [2.46, 4.4, 37.94], [5.4, 4.4, 36.75], [3.67, 2.93, 36.65], [3.32, 4.4, 35.76], [1.59, 2.93, 35.63], [4.54, 2.93, 34.46], [0.39, 4.4, 34.33], [0.75, 2.93, 33.45], [2.48, 4.4, 33.32], [5.41, 4.4, 32.15], [3.69, 2.93, 32.02], [3.32, 4.4, 31.14], [1.6, 2.93, 31.0], [4.51, 2.93, 29.85], [0.39, 4.4, 29.73], [0.73, 2.93, 28.83], [2.46, 4.4, 28.69], [5.39, 4.42, 27.62], [3.66, 2.93, 27.42], [3.29, 4.43, 26.52], [1.67, 2.93, 26.2], [4.62, 5.87, 39.13], [0.32, 1.46, 38.84], [0.76, 5.87, 38.13], [2.46, 1.46, 37.94], [5.4, 1.46, 36.75], [3.67, 5.87, 36.65], [3.32, 1.46, 35.76], [1.59, 5.86, 35.63], [4.54, 5.87, 34.46], [0.39, 1.46, 34.33], [0.75, 5.86, 33.45], [2.48, 1.46, 33.32], [5.41, 1.46, 32.15], [3.69, 5.86, 32.02], [3.32, 1.46, 31.14], [1.6, 5.87, 31.0], [4.52, 5.86, 29.86], [0.39, 1.46, 29.73], [0.75, 5.87, 28.8], [2.46, 1.46, 28.68], [5.39, 1.44, 27.62], [3.69, 5.87, 27.32], [3.29, 1.43, 26.52], [1.6, 5.87, 26.45]], "relaxed_positions_A": [[1.27, 0.94, 6.98], [4.36, 5.6, 6.95], [2.89, 0.49, 7.32], [5.85, 0.05, 8.01], [2.87, 4.18, 9.12], [2.99, 1.59, 9.07], [1.48, 2.88, 9.26], [4.35, 2.99, 9.32], [5.82, 1.66, 9.32], [0.01, 4.24, 9.24], [2.94, 5.8, 10.25], [4.53, 2.96, 11.25], [1.33, 2.92, 11.23], [0.02, 4.41, 11.28], [5.85, 1.47, 11.3], [1.33, 0.0, 11.38], [4.54, 5.87, 11.39], [2.92, 2.94, 12.36], [0.0, 1.34, 13.29], [0.0, 4.53, 13.29], [4.4, 0.0, 13.38], [1.47, 0.0, 13.38], [2.94, 4.53, 13.47], [2.94, 1.34, 13.47], [0.0, 2.94, 14.42], [1.6, 0.0, 15.36], [4.27, 0.0, 15.36], [2.94, 1.47, 15.45], [2.94, 4.4, 15.45], [4.27, 2.94, 15.54], [1.6, 2.94, 15.54], [0.0, 0.0, 16.49], [2.94, 4.27, 17.44], [2.94, 1.6, 17.44], [1.47, 2.94, 17.53], [4.4, 2.94, 17.53], [0.0, 1.6, 17.62], [0.0, 4.27, 17.62], [2.94, 0.0, 18.57], [4.53, 2.94, 19.51], [1.34, 2.94, 19.51], [0.0, 4.4, 19.6], [0.0, 1.47, 19.6], [1.34, 0.0, 19.7], [4.53, 5.87, 19.7], [2.94, 2.94, 20.65], [-0.0, 1.33, 21.58], [-0.0, 4.54, 21.58], [4.37, -0.0, 21.65], [1.46, -0.0, 21.7], [2.9, 4.53, 21.78], [2.9, 1.34, 21.78], [0.13, 2.94, 22.7], [1.65, 5.87, 23.72], [4.2, -0.0, 23.57], [2.96, 1.49, 23.79], [2.96, 4.38, 23.79], [4.3, 2.94, 23.65], [1.68, 2.93, 23.93], [5.75, 5.87, 24.56], [4.69, 2.93, 25.52], [0.27, 1.54, 25.74], [0.27, 4.33, 25.74], [4.6, 2.94, 39.12], [0.3, 4.4, 38.83], [0.73, 2.93, 38.13], [2.44, 4.4, 37.93], [5.38, 4.4, 36.75], [3.65, 2.93, 36.64], [3.3, 4.4, 35.75], [1.57, 2.93, 35.62], [4.51, 2.93, 34.46], [0.37, 4.4, 34.32], [0.73, 2.93, 33.44], [2.46, 4.4, 33.31], [5.39, 4.4, 32.15], [3.67, 2.93, 32.02], [3.3, 4.4, 31.13], [1.58, 2.93, 31.0], [4.49, 2.93, 29.83], [0.37, 4.4, 29.73], [0.7, 2.93, 28.84], [2.45, 4.4, 28.68], [5.37, 4.41, 27.59], [3.66, 2.93, 27.41], [3.32, 4.4, 26.51], [1.72, 2.93, 26.02], [4.6, 5.87, 39.12], [0.3, 1.47, 38.83], [0.73, 5.87, 38.13], [2.44, 1.46, 37.93], [5.38, 1.47, 36.75], [3.65, 5.87, 36.64], [3.3, 1.47, 35.75], [1.57, 5.87, 35.62], [4.51, 5.87, 34.46], [0.37, 1.47, 34.32], [0.73, 5.87, 33.44], [2.46, 1.47, 33.31], [5.39, 1.47, 32.15], [3.67, 5.87, 32.02], [3.3, 1.47, 31.13], [1.58, 5.87, 31.0], [4.49, 5.87, 29.84], [0.37, 1.46, 29.73], [0.72, 5.87, 28.81], [2.45, 1.46, 28.68], [5.37, 1.45, 27.59], [3.67, 5.87, 27.31], [3.32, 1.47, 26.51], [1.55, 5.87, 26.37]], "largest_force_eV_per_A": 0.027}, "notes_on_the_results": {"warnings": ["Alone, the slab of CoCr₂O₄ has states deep in its gap, as a face that isn't fully reconstructed does. Its bare levels, the dipole and the work may therefore be far from a real surface's, and so may the line-up where the crystals hardly bond.", "Alone, the slab of CoCr₂O₄ has rearranged, moving an atom of Cr by 1.2 Å. Its bare levels are that slab's, and the work is measured against it."]}, "run_times": ["structure search with the learned potential PET-MAD and D3 (111 atoms): 629 s on 16 vCPUs (AMD EPYC).", "r²SCAN+rVV10 potentials and edges of a bulk crystal in our DFT code (14 atoms): 11 s on 16 vCPUs (AMD EPYC).", "HSE06 band edges of a bulk crystal in our DFT code (14 atoms): 33 s on 16 vCPUs (AMD EPYC).", "r²SCAN+rVV10 relaxation of a slab in our DFT code, 8 runs (48 to 111 atoms): 47 to 3,175 s each on 16 vCPUs (AMD EPYC, Intel Xeon).", "r²SCAN+rVV10 single point of a slab in our DFT code, 3 runs (111 atoms): 440 to 680 s each on 60 vCPUs (AMD EPYC, Intel Xeon).", "r²SCAN+rVV10 single point of a slab in our DFT code, 4 runs (48 to 63 atoms): 18 to 260 s each on 16 vCPUs (AMD EPYC, Intel Xeon)."]}